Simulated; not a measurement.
{"subject": "Diffusion of Rh's own atoms along the coincidence interface of Rh(111) with N-terminated WC-type TaN(0001)", "series": ["Solutes and the host's own atoms diffusing along the coincidence interface of Rh(111) with N-terminated WC-type TaN(0001), in which the moving element changes", "Diffusion of the host's own atoms along interfaces of Rh (fcc), in which the liner or cap changes"], "method": "Plane-wave PAW r²SCAN, at a cutoff of 510 eV, with no spin–orbit coupling, zero-point energy, tunnelling or entropy. The periodic cell has 187 sites and one defect, 10.7 Å from its images. Its size is fixed, as are the atoms at its second interface, 12.8 Å away through the Rh and 9.9 Å on the other side. The perfect crystal's cell has 108 sites, and meshes that are about as dense. A learned potential proposed the defect's forms and the hops between them, some of several atoms at once, from 4.5 Å into the Rh, where heights are negative, to 1.0 Å beyond the interface. An optimiser of ours then relaxed on r²SCAN's forces the forms that might be lowest, and the forms and saddles of the lowest routes, aiming at 0.03 eV/Å, on 4 k-points and with a Gaussian smearing of 0.25 eV. Those runs had no spin. Each relaxed hop was traced from end to end, in steps that move no atom by more than about 1 Å, so a short one may have no points but its ends and its top. No frequencies were calculated. Each energy is a single point on 25 k-points, with a search for lower electronic states, extrapolated from a smearing of 0.15 eV. There the program solves a few k-points and interpolates to the rest, and the search's trials take a coarser mesh. The other methods are such single points on r²SCAN's deciding structures, on 25 k-points, scaled to their own volume of Rh: PBEsol (480 eV, lengths × 0.9943) and RPBE (480 eV, lengths × 1.0142). Lengths, charges and moments are r²SCAN's. A route is a chain of hops that carries the defect on without end, at least partly along the named direction, and its migration barrier is its highest point over that defect's lowest form. An activation energy adds the cost of forming that defect, with the host's atoms taken from or given to the perfect crystal.", "known_errors": "In random cases without a gap, a second search, twice as hard and on another potential, changed the easiest direction's value by 0.03 eV on average (2% of the mean value), and by over 0.1 eV in 4 of 32, and the other direction's by 0.02 eV on average (1% of the mean value), and by over 0.1 eV in 3 of 32. In tests, mostly of metals' grain boundaries, a new search in a cell of about twice the area changed the easiest direction's value by 0.15 eV on average (8% of the mean value), and by over 0.1 eV in 7 of 12, and the other direction's by 0.13 eV on average (6% of the mean value), and by over 0.1 eV in 3 of 11. One ordered boundary or interface at 0 K isn't a real one, which is more disordered and has many routes.", "lab_check": "This sort missed its lab check, of activation energies along wires' interfaces. Differences between liners or caps were off by 0.39 eV, or 128% of their measured size. Real liners and caps are often amorphous, and ours are crystals.", "clean_interface": {"method": "r²SCAN", "surface_cells_of_wire_and_partner": [16, 13], "angle_between_their_shortest_lattice_vectors_deg": 13.9, "wire_strain_percent": 0, "partner_principal_strains_percent": [1.5, 1.5], "wire_thickness_A": 12.8, "partner_thickness_A": 10.0, "wire_atoms_in_a_full_layer": 16, "wire_atoms_added_at_the_interface": 0, "wires_outer_layers": [{"atoms": 16, "spacing_from_the_partners_first_layer_A": 1.81}], "pairs_across_the_interface": {"Rh-N": {"shortest_A": 1.97, "within_2.56_A": {"pairs_per_nm2": 19.0, "mean_A": 2.11}}, "Rh-Ta": {"shortest_A": 2.96, "within_3.74_A": {"pairs_per_nm2": 33.0, "mean_A": 3.38}}}, "work_of_parting_one_layer_within_the_wire_J_m2": 4.37, "found_by": "learned potentials' searches over translations and the number of the wire's atoms, with the lowest forms relaxed in r²SCAN. The orientation and termination were chosen, and the interface was kept sharp."}, "in_the_perfect_crystal": [{"defect": "the Rh vacancy", "searched": {"PET-MAD": {"starts": 5, "forms": 1, "paths": 1}, "r²SCAN": {"forms": 1, "paths": 1}}, "forms": [{"form": "A", "emptiest_Rh_site_before_it_was_emptied": {"neighbours_A": {"Rh": [2.69, 2.69, 2.69, 2.69, 2.69, 2.69, 2.69, 2.69, 2.69, 2.69, 2.69, 2.69]}, "next_atom_beyond_those_A": 3.8, "Voronoi_volume_A3": 13.7}, "nearest_atom_to_that_site_now_A": 2.64, "over_the_lowest_form_eV": {"r²SCAN": 0.0}}], "formation_energy_eV": {"r²SCAN": 1.81, "PBEsol": 2.05, "RPBE": 1.7}, "main_hops": [{"hop": 1, "between_forms": ["A", "A"], "atoms_that_move_A": [["Rh", 2.6]], "Rh_at_the_top": {"neighbours_A": {"Rh": [2.46, 2.46, 2.46, 2.46, 2.9, 2.9, 2.9, 2.9]}, "next_atom_beyond_those_A": 3.53, "Voronoi_volume_A3": 17.2, "Bader_charge_e": 0.08}, "top_over_its_two_ends_eV": {"r²SCAN": [1.89, 1.89]}, "top_over_the_lowest_form_eV": {"r²SCAN": 1.89}}], "lowest_route_in_any_direction": {"hops_in_a_repeat": 1, "repeat_A": 2.69, "highest_hop": 1, "migration_barrier_eV": {"r²SCAN": 1.89, "PBEsol": 2.03, "RPBE": 1.74}}}, {"defect": "the Rh interstitial", "searched": {"PET-MAD": {"starts": 40, "forms": 3, "paths": 820}, "r²SCAN": {"forms": 3, "paths": 1, "further_tops_looked_at": 4}}, "forms": [{"form": "A", "Rh_atom_farthest_off_a_site": {"neighbours_A": {"Rh": [2.32, 2.32, 2.32, 2.32, 2.32, 2.32]}, "next_atom_beyond_those_A": 3.26, "Voronoi_volume_A3": 12.1, "from_the_nearest_Rh_site_A": 1.9, "Bader_charge_e": -0.0}, "host_atoms_well_off_their_sites": 1, "over_the_lowest_form_eV": {"r²SCAN": 0.0}}, {"form": "B", "Rh_atom_farthest_off_a_site": {"neighbours_A": {"Rh": [2.17, 2.36, 2.36, 2.37, 2.37, 2.73, 2.86, 2.87, 2.88, 2.88]}, "next_atom_beyond_those_A": 3.76, "Voronoi_volume_A3": 12.3, "from_the_nearest_Rh_site_A": 1.09, "Bader_charge_e": -0.01}, "host_atoms_well_off_their_sites": 2, "over_the_lowest_form_eV": {"r²SCAN": 0.24}}], "formation_energy_eV": {"r²SCAN": 6.5, "PBEsol": 7.09, "RPBE": 5.99}, "main_hops": [{"hop": 1, "between_forms": ["B", "A"], "atoms_that_move_A": [["Rh", 0.81]], "Rh_at_the_top": {"neighbours_A": {"Rh": [2.18, 2.33, 2.34, 2.34, 2.35, 2.58]}, "next_atom_beyond_those_A": 2.95, "Voronoi_volume_A3": 12.1, "Bader_charge_e": -0.0}, "top_over_its_two_ends_eV": {"r²SCAN": [0.02, 0.26]}, "top_over_the_lowest_form_eV": {"r²SCAN": 0.26}}], "lowest_route_in_any_direction": {"hops_in_a_repeat": 2, "repeat_A": 3.8, "highest_hop": 1, "migration_barrier_eV": {"r²SCAN": 0.26, "PBEsol": 0.18, "RPBE": 0.19}}}], "at_the_interface": [{"defect": "the Rh vacancy", "searched": {"PET-MAD": {"starts": 44, "forms": 13, "paths": 51}, "r²SCAN": {"forms": 8, "paths": 4, "further_tops_looked_at": 2}}, "forms": [{"form": "A", "emptiest_Rh_site_before_it_was_emptied": {"height_A": -0.95, "neighbours_A": {"N": [2.15]}, "next_atom_beyond_those_A": 2.58, "Voronoi_volume_A3": 13.0}, "nearest_atom_to_that_site_now_A": 2.21, "over_the_lowest_form_eV": {"r²SCAN": 0.0}}, {"form": "B", "emptiest_Rh_site_before_it_was_emptied": {"height_A": -0.81, "neighbours_A": {"N": [2.22, 2.23]}, "next_atom_beyond_those_A": 2.58, "Voronoi_volume_A3": 12.9}, "nearest_atom_to_that_site_now_A": 2.25, "over_the_lowest_form_eV": {"r²SCAN": 0.3}}, {"form": "C", "emptiest_Rh_site_before_it_was_emptied": {"height_A": -0.87, "neighbours_A": {"N": [2.12]}, "next_atom_beyond_those_A": 2.63, "Voronoi_volume_A3": 13.0}, "nearest_atom_to_that_site_now_A": 2.16, "over_the_lowest_form_eV": {"r²SCAN": 0.33}}, {"form": "D", "emptiest_Rh_site_before_it_was_emptied": {"height_A": -0.94, "neighbours_A": {"N": [1.98]}, "next_atom_beyond_those_A": 2.63, "Voronoi_volume_A3": 12.9}, "nearest_atom_to_that_site_now_A": 1.97, "over_the_lowest_form_eV": {"r²SCAN": 0.73}}, {"form": "E", "emptiest_Rh_site_before_it_was_emptied": {"height_A": -0.93, "neighbours_A": {"N": [1.98]}, "next_atom_beyond_those_A": 2.64, "Voronoi_volume_A3": 12.9}, "nearest_atom_to_that_site_now_A": 1.97, "over_the_lowest_form_eV": {"r²SCAN": 0.91}}, {"form": "F", "emptiest_Rh_site_before_it_was_emptied": {"height_A": -0.93, "neighbours_A": {"N": [1.98]}, "next_atom_beyond_those_A": 2.64, "Voronoi_volume_A3": 12.9}, "nearest_atom_to_that_site_now_A": 1.97, "over_the_lowest_form_eV": {"r²SCAN": 0.91}}, {"form": "G", "emptiest_Rh_site_before_it_was_emptied": {"height_A": -3.11, "neighbours_A": {"Rh": [2.62, 2.66, 2.67, 2.67, 2.69, 2.7, 2.7, 2.7, 2.71, 2.71, 2.71, 2.74]}, "next_atom_beyond_those_A": 3.75, "Voronoi_volume_A3": 13.7}, "nearest_atom_to_that_site_now_A": 2.44, "over_the_lowest_form_eV": {"r²SCAN": 1.41}}, {"form": "H", "emptiest_Rh_site_before_it_was_emptied": {"height_A": -3.08, "neighbours_A": {"Rh": [2.64, 2.66, 2.66, 2.68, 2.68, 2.68, 2.7, 2.7, 2.71, 2.71, 2.72, 2.8]}, "next_atom_beyond_those_A": 3.69, "Voronoi_volume_A3": 13.8}, "nearest_atom_to_that_site_now_A": 2.55, "over_the_lowest_form_eV": {"r²SCAN": 1.5}}], "formation_energy_eV": {"r²SCAN": 0.27, "PBEsol": 0.44, "RPBE": 0.13}, "main_hops": [{"hop": 1, "between_forms": ["A", "B"], "atoms_that_move_A": [["Rh", 2.16]], "Rh_at_the_top": {"height_A": -0.96, "neighbours_A": {"N": [1.94]}, "next_atom_beyond_those_A": 2.43, "Voronoi_volume_A3": 16.2, "Bader_charge_e": 0.29}, "top_over_its_two_ends_eV": {"r²SCAN": [1.08, 0.78]}, "top_over_the_lowest_form_eV": {"r²SCAN": 1.08}}, {"hop": 2, "between_forms": ["A", "A"], "atoms_that_move_A": [["Rh", 2.63]], "Rh_at_the_top": {"height_A": -0.89, "neighbours_A": {"N": [1.99]}, "next_atom_beyond_those_A": 2.45, "Voronoi_volume_A3": 15.9, "Bader_charge_e": 0.3}, "top_over_its_two_ends_eV": {"r²SCAN": [1.09, 1.09]}, "top_over_the_lowest_form_eV": {"r²SCAN": 1.09}}, {"hop": 3, "between_forms": ["C", "B"], "atoms_that_move_A": [["Rh", 2.23]], "Rh_at_the_top": {"height_A": -1.04, "neighbours_A": {"N": [1.97]}, "next_atom_beyond_those_A": 2.43, "Voronoi_volume_A3": 16.0, "Bader_charge_e": 0.28}, "top_over_its_two_ends_eV": {"r²SCAN": [1.01, 1.04]}, "top_over_the_lowest_form_eV": {"r²SCAN": 1.34}}, {"hop": 4, "between_forms": ["C", "C"], "atoms_that_move_A": [["Rh", 2.59]], "Rh_at_the_top": {"height_A": -1.01, "neighbours_A": {"N": [2.0]}, "next_atom_beyond_those_A": 2.44, "Voronoi_volume_A3": 15.9, "Bader_charge_e": 0.28}, "top_over_its_two_ends_eV": {"r²SCAN": [1.24, 1.24]}, "top_over_the_lowest_form_eV": {"r²SCAN": 1.57}}], "lowest_route_along_[-101]": {"hops_in_a_repeat": 6, "repeat_A": {"[-101]": 5.38, "[1-21]": 9.31}, "highest_hop": 4, "migration_barrier_eV": {"r²SCAN": 1.57, "PBEsol": 1.89, "RPBE": 1.37}}, "lowest_route_along_[1-21]": {"hops_in_a_repeat": 6, "repeat_A": {"[-101]": 5.38, "[1-21]": 9.31}, "highest_hop": 4, "migration_barrier_eV": {"r²SCAN": 1.57, "PBEsol": 1.89, "RPBE": 1.37}}}, {"defect": "the Rh interstitial", "searched": {"PET-MAD": {"starts": 204, "forms": 24, "paths": 934}, "r²SCAN": {"forms": 10, "paths": 14, "further_tops_looked_at": 37}}, "forms": [{"form": "A", "Rh_atom_farthest_off_a_site": {"height_A": 0.16, "neighbours_A": {"N": [1.97, 2.0, 2.04]}, "next_atom_beyond_those_A": 2.29, "Voronoi_volume_A3": 10.2, "from_the_nearest_Rh_site_A": 1.33, "Bader_charge_e": 0.35}, "host_atoms_well_off_their_sites": 2, "over_the_lowest_form_eV": {"r²SCAN": 0.0}}, {"form": "B", "Rh_atom_farthest_off_a_site": {"height_A": -1.56, "neighbours_A": {"Rh": [2.31, 2.31, 2.31, 2.44, 2.44, 2.44]}, "next_atom_beyond_those_A": 3.05, "Voronoi_volume_A3": 12.7, "from_the_nearest_Rh_site_A": 1.67, "Bader_charge_e": 0.0}, "host_atoms_well_off_their_sites": 1, "over_the_lowest_form_eV": {"r²SCAN": 0.07}}, {"form": "C", "Rh_atom_farthest_off_a_site": {"height_A": -1.67, "neighbours_A": {"Rh": [2.3, 2.31, 2.37, 2.38, 2.51, 2.58, 2.66]}, "next_atom_beyond_those_A": 2.93, "Voronoi_volume_A3": 12.7, "from_the_nearest_Rh_site_A": 1.34, "Bader_charge_e": -0.02}, "host_atoms_well_off_their_sites": 2, "over_the_lowest_form_eV": {"r²SCAN": 0.13}}, {"form": "D", "Rh_atom_farthest_off_a_site": {"height_A": -1.67, "neighbours_A": {"Rh": [2.29, 2.31, 2.37, 2.39, 2.51, 2.59, 2.66]}, "next_atom_beyond_those_A": 2.92, "Voronoi_volume_A3": 12.7, "from_the_nearest_Rh_site_A": 1.33, "Bader_charge_e": -0.02}, "host_atoms_well_off_their_sites": 2, "over_the_lowest_form_eV": {"r²SCAN": 0.13}}, {"form": "E", "Rh_atom_farthest_off_a_site": {"height_A": 0.14, "neighbours_A": {"N": [1.94, 2.03, 2.07], "Rh": [2.26]}, "next_atom_beyond_those_A": 2.59, "Voronoi_volume_A3": 10.6, "from_the_nearest_Rh_site_A": 1.25, "Bader_charge_e": 0.33}, "host_atoms_well_off_their_sites": 2, "over_the_lowest_form_eV": {"r²SCAN": 0.14}}, {"form": "F", "Rh_atom_farthest_off_a_site": {"height_A": 0.37, "neighbours_A": {"N": [1.96, 1.96, 1.96], "Rh": [2.4, 2.4, 2.4], "Ta": [2.54, 2.54, 2.54]}, "next_atom_beyond_those_A": 3.24, "Voronoi_volume_A3": 9.5, "from_the_nearest_Rh_site_A": 1.99, "Bader_charge_e": 0.21}, "host_atoms_well_off_their_sites": 1, "over_the_lowest_form_eV": {"r²SCAN": 0.6}}, {"form": "G", "Rh_atom_farthest_off_a_site": {"height_A": 0.16, "neighbours_A": {"N": [1.93, 1.98, 2.14], "Rh": [2.3, 2.34]}, "next_atom_beyond_those_A": 2.56, "Voronoi_volume_A3": 10.1, "from_the_nearest_Rh_site_A": 1.6, "Bader_charge_e": 0.33}, "host_atoms_well_off_their_sites": 1, "over_the_lowest_form_eV": {"r²SCAN": 0.69}}, {"form": "H", "Rh_atom_farthest_off_a_site": {"height_A": -1.87, "neighbours_A": {"Rh": [2.26, 2.27, 2.34, 2.41, 2.5, 2.51]}, "next_atom_beyond_those_A": 2.87, "Voronoi_volume_A3": 12.6, "from_the_nearest_Rh_site_A": 1.64, "Bader_charge_e": -0.02}, "host_atoms_well_off_their_sites": 2, "over_the_lowest_form_eV": {"r²SCAN": 0.82}}, {"form": "I", "Rh_atom_farthest_off_a_site": {"height_A": 0.2, "neighbours_A": {"N": [1.97, 2.0, 2.01]}, "next_atom_beyond_those_A": 2.25, "Voronoi_volume_A3": 10.4, "from_the_nearest_Rh_site_A": 1.38, "Bader_charge_e": 0.33}, "host_atoms_well_off_their_sites": 2, "over_the_lowest_form_eV": {"r²SCAN": 1.03}}, {"form": "J", "Rh_atom_farthest_off_a_site": {"height_A": -1.07, "neighbours_A": {"N": [2.05], "Rh": [2.33, 2.34, 2.42, 2.48, 2.61, 2.7, 2.84]}, "next_atom_beyond_those_A": 3.26, "Voronoi_volume_A3": 12.4, "from_the_nearest_Rh_site_A": 1.24, "Bader_charge_e": 0.2}, "host_atoms_well_off_their_sites": 4, "over_the_lowest_form_eV": {"r²SCAN": 1.34}}], "formation_energy_eV": {"r²SCAN": 4.66, "PBEsol": 4.87, "RPBE": 4.09}, "main_hops": [{"hop": 1, "between_forms": ["A", "H"], "atoms_that_move_A": [["Rh", 1.23], ["Rh", 1.21], ["Rh", 0.88]], "Rh_at_the_top": {"height_A": -1.85, "neighbours_A": {"Rh": [2.25, 2.32, 2.33, 2.39, 2.42, 2.5, 2.64]}, "next_atom_beyond_those_A": 3.15, "Voronoi_volume_A3": 12.4, "Bader_charge_e": -0.03}, "top_over_its_two_ends_eV": {"r²SCAN": [0.95, 0.13]}, "top_over_the_lowest_form_eV": {"r²SCAN": 0.95}}, {"hop": 2, "between_forms": ["J", "A"], "atoms_that_move_A": [["Rh", 1.61], ["Rh", 1.42], ["Rh", 1.27], ["Rh", 1.09]], "Rh_at_the_top": {"height_A": -0.44, "neighbours_A": {"N": [2.0, 2.32, 2.43], "Rh": [2.33, 2.35, 2.46, 2.54], "Ta": [2.63]}, "next_atom_beyond_those_A": 2.9, "Voronoi_volume_A3": 11.9, "Bader_charge_e": 0.35}, "top": "Its higher end, as no barrier was found between the two.", "top_over_its_two_ends_eV": {"r²SCAN": [0.0, 1.34]}, "top_over_the_lowest_form_eV": {"r²SCAN": 1.34}}, {"hop": 3, "between_forms": ["J", "C"], "atoms_that_move_A": [["Rh", 2.33], ["Rh", 1.17], ["Rh", 1.1], ["Rh", 0.97], ["Rh", 0.92]], "Rh_at_the_top": {"height_A": -1.15, "neighbours_A": {"N": [2.14], "Rh": [2.34, 2.38, 2.4, 2.48, 2.55, 2.69, 2.87]}, "next_atom_beyond_those_A": 3.23, "Voronoi_volume_A3": 12.9, "Bader_charge_e": 0.16}, "top": "Its higher end, as no barrier was found between the two.", "top_over_its_two_ends_eV": {"r²SCAN": [0.0, 1.21]}, "top_over_the_lowest_form_eV": {"r²SCAN": 1.34}}, {"hop": 4, "between_forms": ["D", "H"], "atoms_that_move_A": [["Rh", 2.18]], "Rh_at_the_top": {"height_A": -1.98, "neighbours_A": {"Rh": [2.23, 2.25, 2.27, 2.48, 2.63, 2.73]}, "next_atom_beyond_those_A": 2.82, "Voronoi_volume_A3": 12.8, "Bader_charge_e": -0.0}, "top_over_its_two_ends_eV": {"r²SCAN": [1.21, 0.52]}, "top_over_the_lowest_form_eV": {"r²SCAN": 1.34}}], "lowest_route_along_[-101]": {"hops_in_a_repeat": 6, "repeat_A": {"[-101]": 5.38, "[1-21]": 9.31}, "highest_hop": 4, "migration_barrier_eV": {"r²SCAN": 1.34, "PBEsol": 1.64, "RPBE": 1.23}}, "lowest_route_along_[1-21]": {"hops_in_a_repeat": 6, "repeat_A": {"[-101]": 5.38, "[1-21]": 9.31}, "highest_hop": 4, "migration_barrier_eV": {"r²SCAN": 1.34, "PBEsol": 1.64, "RPBE": 1.23}}}], "result": {"in the perfect crystal": {"carried_in_r²SCAN_by": "the Rh vacancy", "activation_energy_eV": {"r²SCAN": 3.7, "PBEsol": 4.07, "RPBE": 3.44}}, "along [-101]": {"carried_in_r²SCAN_by": "the Rh vacancy", "activation_energy_eV": {"r²SCAN": 1.84, "PBEsol": 2.33, "RPBE": 1.5}}, "along [1-21]": {"carried_in_r²SCAN_by": "the Rh vacancy", "activation_energy_eV": {"r²SCAN": 1.84, "PBEsol": 2.33, "RPBE": 1.5}}, "easiest_direction_less_the_perfect_crystal_eV": {"r²SCAN": -1.86, "PBEsol": -1.75, "RPBE": -1.94}, "agreement": "The methods agree on the sign. In r²SCAN, PBEsol and RPBE the activation energy is lower along the interface. They span 0.19 eV, or 10% of the largest.", "log10_rates": {"about": "The common logarithm of (kT/h) exp(−E/kT), per second, with that activation energy as E. The prefactor is assumed, and entropies and correlation are left out, so it may be off by a few powers of ten.", "at_100_C": {"easiest direction": {"r²SCAN": -12.0, "PBEsol": -18.6, "RPBE": -7.4, "spread": 11.2}, "perfect crystal": {"r²SCAN": -37.1, "PBEsol": -42.1, "RPBE": -33.6, "spread": 8.5}}, "at_400_C": {"easiest direction": {"r²SCAN": -0.6, "PBEsol": -4.3, "RPBE": 1.9, "spread": 6.2}, "perfect crystal": {"r²SCAN": -14.6, "PBEsol": -17.3, "RPBE": -12.6, "spread": 4.7}}}}, "structures": {"of": "the Rh vacancy, at the interface, relaxed in r²SCAN", "cell_A": [[10.7495, 0.0, 0.0], [-5.3747, 9.3093, 0.0], [-5.3747, 3.1031, 22.7178]], "interface_at_z_A": 11.36, "symbols": "Ta Ta Ta Ta Ta Ta Ta Ta Ta Ta Ta Ta Ta N N N N N N N N N N N N N Rh Rh Rh Rh Rh Rh Rh Rh Rh Rh Rh Rh Rh Rh Rh Rh N N N N N N N N N N N N N Ta Ta Ta Ta Ta Ta Ta Ta Ta Ta Ta Ta Ta N N N N N N N N N N N N N Ta Ta Ta Ta Ta Ta Ta Ta Ta Ta Ta Ta Ta N N N N N N N N N N N N N Rh Rh Rh Rh Rh Rh Rh Rh Rh Rh Rh Rh Rh Rh Rh Rh Rh Rh Rh Rh Rh Rh Rh Rh Rh Rh Rh Rh Rh Rh Rh Rh Rh Rh Rh Rh Rh Rh Rh Rh Rh Rh Rh Rh Rh Rh Rh Rh Rh Rh Rh Rh Rh Rh Rh Rh Rh Rh Rh Rh Rh Rh Rh Rh Rh Rh Rh Rh Rh Rh Rh Rh Rh Rh Rh Rh Rh Rh Rh", "lowest_form_A": [[-6.62, 8.13, 19.21], [-4.56, 5.95, 19.21], [-3.71, 8.82, 19.21], [-2.48, 3.8, 19.22], [-1.65, 6.66, 19.21], [-0.82, 9.54, 19.24], [-5.77, 10.99, 19.21], [0.41, 4.53, 19.25], [1.22, 7.4, 19.22], [-8.69, 10.27, 19.24], [-2.89, 11.7, 19.22], [3.28, 5.26, 19.21], [5.36, 3.09, 19.24], [-4.96, 7.64, 20.31], [-2.95, 5.47, 20.34], [-2.09, 8.3, 20.35], [-0.82, 3.29, 20.44], [-0.05, 6.22, 20.44], [0.83, 9.04, 20.45], [-4.1, 10.46, 20.34], [2.1, 4.08, 20.44], [2.9, 6.97, 20.34], [-6.98, 9.79, 20.35], [-1.27, 11.22, 20.45], [-5.83, 4.81, 20.35], [-9.08, 11.95, 20.45], [-10.26, 12.28, 22.18], [-6.22, 5.25, 22.24], [-7.64, 7.53, 22.23], [-9.04, 9.9, 22.18], [-7.67, 12.32, 22.11], [-3.53, 5.37, 22.23], [-4.96, 7.64, 22.28], [-6.4, 9.91, 22.24], [-5.09, 12.29, 22.23], [-0.87, 5.41, 22.23], [-2.27, 7.74, 22.24], [-3.72, 10.01, 22.23], [-2.29, 12.26, 22.11], [1.81, 5.2, 22.23], [0.44, 7.64, 22.11], [-0.96, 10.03, 22.18], [-4.95, 7.62, 12.34], [-2.93, 5.46, 12.31], [-2.1, 8.28, 12.31], [-0.82, 3.25, 12.22], [-0.02, 6.17, 12.19], [0.83, 9.03, 12.19], [-4.09, 10.42, 12.33], [2.12, 3.98, 12.22], [2.92, 6.91, 12.26], [-6.98, 9.76, 12.3], [4.15, 1.87, 12.24], [4.96, 4.78, 12.29], [7.05, 2.6, 12.19], [-6.63, 8.09, 13.44], [-4.55, 5.92, 13.45], [-3.7, 8.79, 13.46], [-2.47, 3.77, 13.43], [-1.63, 6.62, 13.42], [-0.81, 9.51, 13.42], [-5.76, 10.96, 13.44], [0.43, 4.49, 13.37], [1.24, 7.36, 13.4], [2.07, 10.24, 13.41], [2.51, 2.36, 13.43], [3.29, 5.22, 13.4], [5.39, 3.07, 13.42], [-4.96, 7.61, 14.94], [-2.89, 5.44, 14.93], [-2.05, 8.33, 14.93], [-0.81, 3.31, 14.91], [0.0, 6.17, 14.9], [0.83, 9.05, 14.9], [-4.12, 10.48, 14.94], [2.07, 4.04, 14.91], [2.88, 6.9, 14.91], [-7.03, 9.77, 14.92], [-1.22, 11.2, 14.91], [4.96, 4.74, 14.92], [-3.72, 2.6, 14.9], [-6.62, 8.1, 16.32], [-4.55, 5.94, 16.33], [-3.71, 8.81, 16.33], [-2.48, 3.79, 16.33], [-1.65, 6.66, 16.32], [-0.82, 9.53, 16.33], [-5.78, 10.96, 16.33], [0.42, 4.51, 16.32], [1.24, 7.38, 16.32], [2.07, 10.24, 16.33], [2.49, 2.37, 16.33], [3.3, 5.23, 16.32], [5.38, 3.08, 16.33], [-4.96, 7.62, 17.72], [-2.9, 5.46, 17.72], [-2.06, 8.34, 17.73], [-0.82, 3.33, 17.74], [-0.0, 6.18, 17.74], [0.82, 9.06, 17.75], [-4.12, 10.5, 17.72], [2.06, 4.06, 17.74], [2.88, 6.92, 17.72], [-7.03, 9.78, 17.73], [-1.23, 11.21, 17.75], [4.95, 4.75, 17.73], [-3.72, 2.6, 17.75], [-3.61, 8.43, 1.67], [0.44, 1.45, 1.7], [-0.93, 3.76, 1.71], [-2.3, 6.08, 1.7], [-0.96, 8.42, 1.69], [3.11, 1.47, 1.68], [1.75, 3.79, 1.71], [0.38, 6.1, 1.71], [1.72, 8.44, 1.68], [5.78, 1.45, 1.7], [4.44, 3.8, 1.69], [3.07, 6.13, 1.69], [4.43, 8.45, 1.66], [8.48, 1.44, 1.69], [7.12, 3.75, 1.68], [5.76, 6.1, 1.66], [-2.29, 7.68, 3.88], [1.74, 0.69, 3.89], [0.4, 3.02, 3.89], [-0.95, 5.34, 3.89], [0.4, 7.68, 3.88], [4.43, 0.7, 3.87], [3.09, 3.02, 3.88], [1.75, 5.35, 3.9], [3.09, 7.68, 3.87], [7.11, 0.69, 3.87], [5.78, 3.02, 3.87], [4.43, 5.34, 3.87], [-4.98, 7.67, 3.88], [-0.95, 0.69, 3.87], [-2.3, 3.01, 3.88], [-3.64, 5.34, 3.88], [-0.95, 6.91, 6.07], [-2.29, 9.24, 6.08], [1.74, 2.26, 6.08], [0.39, 4.59, 6.08], [1.73, 6.91, 6.08], [0.39, 9.24, 6.09], [4.42, 2.26, 6.1], [3.07, 4.59, 6.09], [4.41, 6.92, 6.06], [3.08, 9.25, 6.08], [7.1, 2.26, 6.1], [5.75, 4.58, 6.08], [-3.65, 6.91, 6.06], [-4.98, 9.25, 6.06], [-0.95, 2.26, 6.07], [-2.3, 4.58, 6.08], [0.42, 6.16, 8.28], [-0.93, 8.5, 8.28], [3.05, 1.5, 8.29], [1.71, 3.84, 8.33], [3.08, 6.12, 8.29], [1.76, 8.46, 8.28], [5.76, 1.5, 8.28], [4.39, 3.8, 8.3], [5.76, 6.14, 8.25], [4.42, 8.47, 8.24], [8.43, 1.51, 8.28], [7.09, 3.84, 8.29], [-2.29, 6.19, 8.25], [-3.64, 8.49, 8.24], [0.35, 1.51, 8.26], [-0.98, 3.86, 8.28], [0.48, 7.7, 10.5], [-1.01, 10.12, 10.51], [2.9, 3.11, 10.56], [4.47, 5.32, 10.45], [3.11, 7.62, 10.42], [1.72, 10.0, 10.49], [5.79, 3.05, 10.49], [-3.59, 5.45, 10.44], [-4.98, 7.7, 10.38], [-6.39, 10.01, 10.43], [-2.32, 3.13, 10.54], [-0.89, 5.51, 10.43], [-2.28, 7.8, 10.41], [-3.73, 10.06, 10.41], [0.27, 3.11, 10.46]], "top_of_the_easiest_route_A": [[-6.62, 8.13, 19.21], [-4.56, 5.95, 19.21], [-3.71, 8.82, 19.21], [-2.48, 3.8, 19.22], [-1.65, 6.66, 19.21], [-0.82, 9.54, 19.24], [-5.77, 10.99, 19.21], [0.41, 4.53, 19.25], [1.22, 7.4, 19.22], [-8.69, 10.27, 19.24], [-2.89, 11.7, 19.22], [3.28, 5.26, 19.21], [5.36, 3.09, 19.24], [-4.96, 7.64, 20.31], [-2.95, 5.47, 20.34], [-2.09, 8.3, 20.35], [-0.82, 3.29, 20.44], [-0.05, 6.22, 20.44], [0.83, 9.04, 20.45], [-4.1, 10.46, 20.34], [2.1, 4.08, 20.44], [2.9, 6.97, 20.34], [-6.98, 9.79, 20.35], [-1.27, 11.22, 20.45], [-5.83, 4.81, 20.35], [-9.08, 11.95, 20.45], [-10.26, 12.28, 22.18], [-6.22, 5.25, 22.24], [-7.64, 7.53, 22.23], [-9.04, 9.9, 22.18], [-7.67, 12.32, 22.11], [-3.53, 5.37, 22.23], [-4.96, 7.64, 22.28], [-6.4, 9.91, 22.24], [-5.09, 12.29, 22.23], [-0.87, 5.41, 22.23], [-2.27, 7.74, 22.24], [-3.72, 10.01, 22.23], [-2.29, 12.26, 22.11], [1.81, 5.2, 22.23], [0.44, 7.64, 22.11], [-0.96, 10.03, 22.18], [-4.94, 7.65, 12.34], [-2.89, 5.47, 12.29], [-2.03, 8.34, 12.29], [-0.74, 3.3, 12.28], [-0.02, 6.23, 12.22], [0.84, 9.06, 12.2], [-4.09, 10.47, 12.33], [2.12, 4.06, 12.27], [2.94, 6.97, 12.31], [-6.93, 9.77, 12.32], [4.19, 1.9, 12.27], [4.99, 4.75, 12.27], [7.09, 2.62, 12.23], [-6.6, 8.11, 13.46], [-4.54, 5.95, 13.42], [-3.66, 8.81, 13.43], [-2.43, 3.79, 13.42], [-1.64, 6.66, 13.44], [-0.79, 9.54, 13.42], [-5.74, 10.99, 13.46], [0.45, 4.55, 13.42], [1.25, 7.4, 13.42], [2.11, 10.26, 13.42], [2.53, 2.38, 13.44], [3.33, 5.26, 13.43], [5.42, 3.09, 13.42], [-4.94, 7.63, 14.94], [-2.88, 5.47, 14.92], [-2.04, 8.34, 14.93], [-0.8, 3.34, 14.93], [0.01, 6.2, 14.92], [0.84, 9.06, 14.91], [-4.1, 10.5, 14.94], [2.09, 4.06, 14.92], [2.9, 6.92, 14.93], [-7.02, 9.79, 14.94], [-1.21, 11.21, 14.92], [4.98, 4.76, 14.92], [-3.69, 2.61, 14.91], [-6.6, 8.11, 16.33], [-4.54, 5.96, 16.32], [-3.7, 8.82, 16.33], [-2.46, 3.81, 16.33], [-1.64, 6.67, 16.32], [-0.81, 9.54, 16.33], [-5.77, 10.98, 16.34], [0.43, 4.53, 16.33], [1.25, 7.4, 16.33], [2.08, 10.26, 16.33], [2.5, 2.39, 16.33], [3.32, 5.25, 16.33], [5.39, 3.1, 16.33], [-4.95, 7.63, 17.72], [-2.89, 5.46, 17.72], [-2.05, 8.35, 17.73], [-0.81, 3.34, 17.74], [0.0, 6.19, 17.74], [0.83, 9.07, 17.75], [-4.11, 10.5, 17.72], [2.07, 4.06, 17.74], [2.89, 6.93, 17.72], [-7.02, 9.79, 17.73], [-1.23, 11.22, 17.75], [4.96, 4.76, 17.73], [-3.71, 2.61, 17.75], [-3.63, 8.41, 1.65], [0.42, 1.43, 1.69], [-0.94, 3.75, 1.7], [-2.32, 6.06, 1.69], [-0.98, 8.4, 1.68], [3.1, 1.45, 1.67], [1.74, 3.78, 1.7], [0.37, 6.08, 1.7], [1.71, 8.42, 1.67], [5.76, 1.43, 1.69], [4.42, 3.78, 1.68], [3.06, 6.11, 1.69], [4.41, 8.43, 1.65], [8.47, 1.42, 1.68], [7.11, 3.74, 1.67], [5.74, 6.08, 1.66], [-2.33, 7.65, 3.86], [1.72, 0.65, 3.87], [0.38, 2.98, 3.89], [-0.99, 5.32, 3.9], [0.37, 7.64, 3.87], [4.4, 0.66, 3.86], [3.07, 2.98, 3.87], [1.72, 5.31, 3.89], [3.06, 7.64, 3.87], [7.09, 0.66, 3.85], [5.75, 2.98, 3.86], [4.41, 5.31, 3.86], [-5.01, 7.64, 3.86], [-0.98, 0.65, 3.86], [-2.32, 2.99, 3.87], [-3.68, 5.32, 3.87], [-1.0, 6.87, 6.06], [-2.32, 9.2, 6.07], [1.71, 2.21, 6.08], [0.35, 4.54, 6.06], [1.69, 6.87, 6.06], [0.36, 9.19, 6.05], [4.39, 2.2, 6.07], [3.04, 4.52, 6.07], [4.38, 6.86, 6.05], [3.04, 9.21, 6.06], [7.08, 2.22, 6.06], [5.71, 4.53, 6.08], [-3.69, 6.86, 6.06], [-5.01, 9.2, 6.05], [-0.98, 2.22, 6.07], [-2.35, 4.54, 6.07], [0.33, 6.12, 8.23], [-0.97, 8.46, 8.27], [3.04, 1.44, 8.33], [1.62, 3.74, 8.24], [3.05, 6.05, 8.23], [1.71, 8.4, 8.26], [5.79, 1.39, 8.18], [4.38, 3.69, 8.31], [5.7, 6.08, 8.26], [4.38, 8.41, 8.22], [8.39, 1.47, 8.27], [7.01, 3.79, 8.28], [-2.37, 6.14, 8.26], [-3.68, 8.45, 8.24], [0.31, 1.44, 8.25], [-1.08, 3.81, 8.27], [1.61, 5.31, 10.32], [0.42, 7.62, 10.54], [2.64, 3.06, 10.6], [4.4, 5.19, 10.44], [3.07, 7.53, 10.41], [1.66, 9.9, 10.49], [4.74, 1.86, 10.35], [-3.66, 5.42, 10.46], [-5.04, 7.66, 10.38], [-6.47, 9.93, 10.4], [-2.66, 3.01, 10.51], [-1.02, 5.47, 10.42], [-2.29, 7.82, 10.39], [-3.81, 10.0, 10.43], [0.03, 3.0, 10.45]]}, "run_times": ["search for forms and paths on the learned potential PET-MAD, 3 runs (186 to 188 atoms): 88 to 8,847 s each on 16 vCPUs (AMD EPYC, AMD EPYC 9755, Intel Xeon).", "r²SCAN relaxations of forms, paths and saddles in the DFT code, 30 runs (186 to 188 atoms): 36 to 4,961 s each on 16 vCPUs (AMD EPYC, Intel Xeon).", "search for forms and paths on the learned potential PET-MAD, 28 runs (107 to 188 atoms): 2 to 3,690 s each on 8 vCPUs (AMD EPYC, AMD EPYC 9755, Intel Xeon).", "r²SCAN single point, with a search for lower electronic states, in the DFT code, 18 runs (107 to 187 atoms): 40 to 194 s each on one H200.", "PBEsol stresses of the perfect crystal, for its lattice, in the DFT code (1 atoms): 6 s on 16 vCPUs (AMD EPYC).", "PBEsol single point, with a search for lower electronic states, in the DFT code, 8 runs (107 to 187 atoms): 21 to 102 s each on one H200.", "RPBE stresses of the perfect crystal, for its lattice, in the DFT code (1 atoms): 5 s on 16 vCPUs (AMD EPYC).", "RPBE single point, with a search for lower electronic states, in the DFT code, 8 runs (107 to 187 atoms): 22 to 104 s each on one H200.", "r²SCAN relaxations of forms, paths and saddles in the DFT code, 24 runs (188 atoms): 14 to 207 s each on one H100.", "force constants on the learned potential PET-MAD, from which DFT's optimiser starts, 6 runs (188 atoms): 60 to 90 s each on 8 vCPUs (AMD EPYC 9755).", "r²SCAN single point, with a search for lower electronic states, in the DFT code, 9 runs (188 atoms): 1,903 to 7,903 s each on 16 vCPUs (AMD EPYC 9R45, Intel Xeon 6975P-C, Intel Xeon Platinum 8259CL, Intel Xeon Platinum 8488C).", "r²SCAN single point, with a search for lower electronic states, in the DFT code, in which at least one calculation stopped for want of memory, 2 runs: 158 to 171 s each on 16 vCPUs (Intel Xeon 6975P-C).", "r²SCAN single point, with a search for lower electronic states, in the DFT code, 3 runs (108 to 188 atoms): 38 to 191 s each on one H100.", "r²SCAN single point, with a search for lower electronic states, in the DFT code (188 atoms): 2,287 s on 32 vCPUs (AMD EPYC).", "PBEsol single point, with a search for lower electronic states, in the DFT code, 2 runs (188 atoms): 1,571 to 3,577 s each on 16 vCPUs (AMD EPYC 9755, Intel Xeon 6975P-C).", "PBEsol single point, with a search for lower electronic states, in the DFT code (188 atoms): 56 s on one H100.", "RPBE single point, with a search for lower electronic states, in the DFT code, 2 runs (188 atoms): 1,331 to 4,376 s each on 16 vCPUs (AMD EPYC 9755, Intel Xeon).", "RPBE single point, with a search for lower electronic states, in the DFT code (188 atoms): 56 s on one H100.", "r²SCAN relaxations of forms, paths and saddles in the DFT code, 6 runs (107 to 109 atoms): 380 to 1,306 s each on 8 vCPUs (AMD EPYC, Intel Xeon)."]}